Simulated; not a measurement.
{"reaction": "SiH2Cl2 + HCl → SiHCl3 + H2", "what": "Protolysis in the gas: the Cl of HCl takes the place of H on Si, and that leaves with its H.", "about": "One reaction of two uncharged molecules in the gas. The first is a precursor for atomic layer or chemical vapour deposition, a fragment of one or the product of its earlier exchanges, and the other a co-reactant, etchant, by-product or radical that it may meet. Such reactions run where doses overlap, and are only analogues of those on a surface. The reaction was listed by rule, so the same pair may react faster in another way, and its molecules may never have been made. Each is taken as a monomer, though some, such as BH3 and many of Al's, dimerise. Formulas show which atoms are joined, and no multiple bonds.", "method": {"program": "PySCF 2.15.1, in Gaussian basis sets with density fitting. Elements beyond Kr have scalar-relativistic core potentials, and lighter ones no relativity.", "search": "The learned potential OrbMol-v2 searched each molecule's shapes, conformers and spins. It sought the path from random guesses with the bonds half made, and by drawing the free molecules together, and followed each saddle down on both sides. Isomers of one complex are taken to interconvert freely.", "structures": "The lowest few forms of each molecule and the lowest path's saddles were relaxed in ωB97X-D3(BJ), in def2-TZVP with def2-SVP on C and H. So were that path's intermediates, and the reactants' complex and the deepest one where the potential binds them by over 34 kJ/mol, in one whole spin. That functional also gave the harmonic vibrations (by finite differences), the dipoles, the Mayer bond orders and the Hirshfeld charges, whose free atoms are spherical, spin-restricted Hartree–Fock ones.", "energies": "Single points on those structures in def2-TZVPD, with no counterpoise correction. ωB97M-V is the main method, and each molecule has the spin that is lowest in it. Open shells are unrestricted, and so is a singlet saddle, pair's complex or molecule with a partly filled d shell, where ωB97X-D3(BJ) finds that lower. Those states were tested for stability only in that functional, from which the others start. The d⁰ molecules of Cr, Ru and Os were tested too, unless a doubt says otherwise, but are taken as open shells only where all four functionals prefer that by 8 kJ/mol or more, since exact exchange favours it. Other singlet molecules are restricted and untested. r²SCAN has no exact exchange, and usually puts barriers too low. Spin–orbit coupling is left out, but for the levels of free O, OH and halogen atoms, which are from separate first-order PBE0 runs in our DFT code.", "CCSD(T)": "On restricted Hartree–Fock orbitals with a frozen core, in def2-TZVPP, plus MP2's change on going to def2-QZVPP. It isn't extrapolated to a complete basis. Transition metals' outer s and p shells, and the d shells of Ga to Br and In to I, are correlated in these valence bases with no counterpoise correction, which overbinds their saddles and complexes (by up to 26 kJ/mol, or 39%, in a few tests in MP2).", "thermal_terms": "Ideal gases at 1 bar, of rigid rotors with unscaled harmonic vibrations, each in one conformer. The entropy of modes under about 100 cm⁻¹ is damped by Grimme's formula. All the methods share these terms.", "rates": "Transition-state theory from the free reactants over each saddle, with Eckart's tunnelling. That is in series with their meeting, as hard spheres 5 Å across, and with the products' parting, by detailed balance with such a meeting (or for a single product, with its falling apart at kT/h). They're forward rates, in the limit of high pressure, with any complex in a steady state. An error of 10 kJ/mol changes one eightfold at 300 °C. The shared entropies' error can be tenfold too, and isn't in the spread."}, "known_errors": ["Against measurements on small molecules, ωB97M-V missed three of our five marks. Its reaction enthalpies are off by 7 kJ/mol on average (8%) in 27 cases with no transition metal, which passed, and by 20 (24%) in 14 with one, which missed. Its 16 rates of abstraction are off threefold on average, which passed. Its 12 other rates are off twentyfold, and their changes between like cases by 106%, which missed. The worst are its only two of transition metals: Ti(NMe2)4 with NH3 is ten million times too slow, for no known reason, and Fe(CO)4 with H2, which changes spin, 20,000 times too fast. Its 20 activation energies are off by 7 kJ/mol (42%), which missed. In that order CCSD(T), which lacks that Ti case, is off by 6%, 16%, elevenfold, eightfold and 21%. Four more cases have no calculated rate. Nearly all the rates are of silanes and germanes, and none is of Mo, W, Ru, Rh or Ir, nor of an exchange between centres, a silylation, an addition to an oxo or a transfer of O.", "In 47 random cases with a rate, most of them small, a separate search from other random starts gave one over ten times higher in 1 (2%), by 300,000 times, and over ten times lower in 2.", "DFT refines only the potential's lowest saddle for a stage, unless that fails. "], "molecules": {"SiH2Cl2": {"spin": "singlet", "reacting_bonds": ["Si–H 1.47 Å, order 0.94"], "charges_e": ["Si +0.35"], "dipole_D": 1.23, "symmetry_number": 2}, "HCl": {"spin": "singlet", "reacting_bonds": ["H–Cl 1.28 Å, order 0.99"], "dipole_D": 1.26, "symmetry_number": 1}, "SiHCl3": {"spin": "singlet", "reacting_bonds": ["Si–Cl 2.03 Å, order 1.22"], "charges_e": ["Si +0.35"], "dipole_D": 0.83, "symmetry_number": 3}, "H2": {"spin": "singlet", "reacting_bonds": ["H–H 0.76 Å, order 1.00"], "dipole_D": 0.0, "symmetry_number": 2}}, "reaction_enthalpy_at_298_K_kJ_mol": {"ωB97M-V": -82.5, "PW6B95-D3(BJ)": -83.5, "PBE0-D3(BJ)": -80.9, "r²SCAN-D4": -88.2, "CCSD(T)": -79.8, "range": "8.4 kJ/mol, 10% of their mean size", "signs": "agree"}, "of_which_zero_point_kJ_mol": -8.3, "reaction_entropy_at_298_K_J_mol_K": -29.0, "ωB97M-V_reaction_free_energy_at_1_bar_kJ_mol": {"100 °C": -71.8, "200 °C": -69.2, "300 °C": -66.9, "400 °C": -64.8}, "paths": [{"whole_spin": "singlet", "tries": 192, "path": "The lowest found. A lower one may exist.", "stages": [{"saddle_between": "the reactants' complex and the products' complex, by descents in DFT", "imaginary_mode_cm-1": "922i", "enthalpy_over_the_free_reactants_at_298_K_kJ_mol": {"ωB97M-V": 153.4, "PW6B95-D3(BJ)": 145.1, "PBE0-D3(BJ)": 134.7, "r²SCAN-D4": 130.1, "CCSD(T)": 163.6, "range": "33.5 kJ/mol, 23% of their mean size", "signs": "agree"}, "of_which_zero_point_kJ_mol": 1.7, "entropy_at_298_K_J_mol_K": -131.9, "parting": ["Si–H 1.67 Å, order 0.46", "H–Cl 1.67 Å, order 0.30"], "forming": ["Si–Cl 2.44 Å, order 0.65", "H–H 0.93 Å, order 0.43"], "other_bonds_between_the_two": ["Si–H 1.79 Å, order 0.21"], "charge_on_the_first_reactants_atoms_e": 0.12, "structure_Å": "Cl 0.00 0.00 0.00; Si 0.92 0.69 -1.65; H -0.12 1.70 -2.48; H 2.38 0.67 -1.78; Cl 0.39 -0.66 -3.13; Cl 1.25 2.91 -0.70; H 0.26 2.33 -1.91"}]}], "rates": {"°C": [100, 200, 300, 400], "log10_rate_constant_cm3_per_molecule_and_s": {"ωB97M-V": [-34.5, -29.9, -26.9, -24.7], "PW6B95-D3(BJ)": [-33.4, -29.0, -26.1, -24.1], "PBE0-D3(BJ)": [-31.9, -27.9, -25.2, -23.3], "r²SCAN-D4": [-31.3, -27.4, -24.8, -22.9], "CCSD(T)": [-36.0, -31.0, -27.8, -25.5], "range": [4.7, 3.6, 3.0, 2.6]}, "ωB97M-V_log10_chance_per_collision": [-25.2, -20.6, -17.6, -15.5], "ωB97M-V_limited_at_300_°C_by": "a saddle", "ωB97M-V_tunnelling_factor_at_the_highest_saddle": [1.8, 1.4, 1.3, 1.2]}, "run_times": ["search over shapes, conformers and spins, with the learned potential OrbMol-v2, 4 runs (2 to 5 atoms): 10 to 15 s each on 4 vCPUs (AMD EPYC, Intel Xeon).", "ωB97X-D3(BJ) relaxations and vibrations, and single points in four functionals, in PySCF, 3 runs (2 to 5 atoms): 8 to 66 s each on 4 vCPUs (AMD EPYC).", "ωB97X-D3(BJ) relaxations and vibrations, and single points in four functionals, in PySCF (5 atoms): 83 s on 8 vCPUs (Intel Xeon).", "search for a reaction's path, with the learned potential OrbMol-v2, 2 runs (7 atoms): 132 to 285 s each on 16 vCPUs (AMD EPYC).", "ωB97X-D3(BJ) saddle search and vibrations, and single points in four functionals, in PySCF (7 atoms): 428 s on 8 vCPUs (AMD EPYC).", "CCSD(T) in a triple-zeta basis, and MP2 in that and a quadruple-zeta one, in PySCF (7 atoms): 193 s on 8 vCPUs (Intel Xeon).", "CCSD(T) in a triple-zeta basis, and MP2 in that and a quadruple-zeta one, in PySCF, 4 runs (2 to 5 atoms): 4 to 143 s each on 4 vCPUs (AMD EPYC)."]}